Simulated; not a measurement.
{"formula": "La3NiCu3", "space_group": "Imm2", "property": "plasma frequency and Fermi velocity", "method": {"name": "r²SCAN", "program": "The DFT code and BoltzTraP2 26.3.1", "known_error": "In our tests on 28 metals, its plasma frequencies missed the measured ones by 13% in the median and were mostly too high, most of all in the magnets Fe and FeSn, at 1.7 and 2.6 times the measured."}, "notes": ["BoltzTraP2 interpolated the bands from 554 irreducible k-points. The sums over the Fermi surface are at 300 K, without spin–orbit coupling. The plasma frequency is Drude's, unscreened. All electrons are taken to have one mean free path λ, which isn't calculated. Correlations that make electrons heavier are left out."], "structure": {"cell": {"a": 3.902, "b": 4.398, "c": 18.711}, "sites": [["La", "2a", 0, 0, 0], ["La", "2a", 0, 0, 0.3549], ["La", "2b", 0, 0.5, 0.1706], ["Ni", "2b", 0, 0.5, 0.6063], ["Cu", "2a", 0, 0, 0.5406], ["Cu", "2a", 0, 0, 0.8067], ["Cu", "2b", 0, 0.5, 0.7354]], "relaxed_in": "r²SCAN", "starting_structure": "a guess, made by putting other elements into a known structure and scaling its cell"}, "values": {"plasma_frequency_eV": 3.31, "rms_fermi_velocity_1e5_m_per_s": 3.48, "resistivity_times_mean_free_path_1e-16_ohm_m2": 16.7, "lowest_plasma_frequency_eV": 2.83, "highest_plasma_frequency_eV": 3.66, "resistivity_times_mean_free_path_along_best_axis_1e-16_ohm_m2": 14.4, "resistivity_times_mean_free_path_along_worst_axis_1e-16_ohm_m2": 19.3}, "ground_state": {"method": "r²SCAN", "program": "dft", "energy_above_hull_meV_per_atom": 16, "magnetic_order": "none"}, "notes_on_the_results": {"notes": ["The plasma frequency is 3.66 eV along b, 3.39 along a and 2.83 along c, with a root mean square of 3.31. On their own k-mesh, these sums have 0.80 states per eV and atom at the Fermi level.", "The resistivity times λ is 14.4 × 10⁻¹⁶ Ω m² along b, 17.0 along a and 19.3 along c, with a harmonic mean of 16.7."]}, "run_times": {"this_property": ["r²SCAN single point with band energies (7 atoms, 320 k-points, bands at 93 k-points): 53 s on 4 vCPUs (Intel Xeon).", "r²SCAN single point with band energies, 4 runs (7 atoms, 320 k-points): from 9 s (bands at 229 k-points) to 32 s (bands at 320 k-points) on 16 vCPUs, summing to 76 s.", "BoltzTraP2, band interpolation and Boltzmann transport, 3 runs (7 atoms, 6 bands): from 3 s (93 irreducible k-points) to 5 s (554 irreducible k-points) on 4 vCPUs (Intel Xeon), summing to 13 s.", "Together these used 25 vCPU-minutes."]}}